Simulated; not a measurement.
{"formula": "Ba2Pt3AuSi4", "space_group": "P-4m2", "property": "Bader charges", "method": {"name": "r²SCAN, with Bader's analysis of the density", "program": "our DFT code", "known_error": "In our tests on over 100 crystals, our DFT code's and VASP's mean charges of an element differed by 0.01 e in the median, and by about 0.3 e at most, in perchlorates, where our DFT code's match a calculation with all the electrons."}, "notes": ["Sites are numbered by element in the order of the structure's list, and are given only where an element's atoms differ by 0.05 e or more.", "A Bader charge is not an oxidation state: in a salt it's usually smaller, and in an alloy it also counts how the atoms share the space.", "Our own script averages the atoms' charges, and gives any maximum of the density on a bond between two like atoms of a non-metal or metalloid to those atoms.", "Electrons between the atoms, as in an electride, count as an atom's unless the density has a maximum there.", "The values leave out spin–orbit coupling."], "structure": {"cell": {"a": 4.441, "c": 10.139}, "sites": [["Ba", "2g", 0, 0.5, 0.2554], ["Pt", "1a", 0, 0, 0], ["Pt", "2g", 0, 0.5, 0.6143], ["Au", "1b", 0.5, 0.5, 0], ["Si", "1c", 0.5, 0.5, 0.5], ["Si", "1d", 0, 0, 0.5], ["Si", "2g", 0, 0.5, 0.8733]], "relaxed_in": "r²SCAN", "starting_structure": "a guess, made by putting other elements into a known structure and scaling its cell"}, "values": {"mean_charges_e": {"Ba": 1.27, "Pt": -1.33, "Au": -0.8, "Si": 0.56}, "charges_of_unlike_sites_e": {"Pt1": -1.01, "Pt2": -1.49, "Si1": 0.68, "Si2": 0.67, "Si3": 0.45}, "mean_basin_volumes_Å3": {"Ba": 22.7, "Pt": 24.4, "Au": 22.4, "Si": 14.7}}, "ground_state": {"method": "r²SCAN", "program": "our DFT code", "energy_above_hull_meV_per_atom": 142, "magnetic_order": "none"}, "run_times": {"this_property": ["Our DFT code, r²SCAN single point with Bader charges (10 atoms, 432 k-points): 31 s on 4 vCPUs (AMD EPYC)."]}}